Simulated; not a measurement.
{"material": "amorphous Si₈₄Al₁₁Ti₅ oxide", "family": "silicate, aluminate and oxynitride glasses", "design": {"Al": 11, "Mg": 0, "Sr": 0, "La": 0, "Y": 0, "Sc": 0, "Ta": 0, "Ti": 5, "nitrogen": 0}, "nominal_atomic_percent": {"Si": 28.52, "Al": 3.73, "Ti": 1.7, "O": 66.04}, "method": "One small cell of this glass, which a learned potential quenched from the melt. r²SCAN in the DFT code relaxed the atoms without spin, in a cell whose volume the potential had set, and HSE06 was run on the result. A gap lies between a cell's highest filled and lowest empty levels at Γ, so tail and defect states count. The formation energy is from the elements' crystals and O₂ and N₂ molecules, with no correction. The quench is many orders of magnitude faster than any real melt's, and the glass has no hydrogen or pores, so a deposited film may be denser or lighter. This composition may crystallise or unmix when it is really melted.", "check_against_measurements": "None of these values has been checked against measurements.", "atoms_in_the_cell": {"Al": 2, "O": 53, "Si": 23, "Ti": 2}, "shows_crystalline_order": false, "formation_energy_ev_per_atom": -2.926, "r2scan_gap_ev": 3.142, "hse06_gap_ev": 4.493, "relaxation": {"converged": true, "steps": 8, "energy_change_ev": -0.11, "largest_force_left_ev_per_angstrom": 0.04}, "structure_from_the_learned_potential": {"cubic_cell_side_angstrom": 10.637, "positions_angstrom": {"Al": [[2.686, 2.447, 7.166], [4.408, 8.728, 1.392]], "O": [[3.106, 7.789, 2.061], [5.998, 7.955, 1.683], [5.84, 0.397, 10.321], [7.775, 1.862, 4.41], [4.171, 10.384, 5.562], [7.104, 8.775, 9.725], [3.685, 6.354, 8.247], [10.259, 9.906, 6.381], [8.172, 8.3, 7.204], [1.734, 6.4, 6.413], [4.253, 4.057, 9.488], [4.559, 5.629, 4.923], [7.886, 0.393, 6.507], [5.305, 8.164, 5.707], [1.759, 3.397, 10.284], [5.351, 9.679, 7.927], [1.028, 0.388, 1.683], [0.892, 9.553, 10.205], [10.121, 3.413, 8.634], [1.81, 3.889, 7.178], [5.88, 6.171, 9.827], [4.407, 10.386, 1.831], [9.947, 3.937, 0.472], [9.996, 1.846, 5.96], [6.207, 1.602, 2.103], [8.114, 3.303, 2.233], [4.001, 2.099, 0.593], [0.379, 0.435, 4.09], [3.85, 2.338, 5.875], [3.418, 6.055, 0.203], [8.416, 5.433, 8.377], [2.005, 5.282, 2.266], [1.332, 4.509, 4.667], [4.465, 8.748, 10.246], [5.367, 5.359, 2.185], [2.811, 1.091, 3.658], [10.128, 4.926, 6.482], [3.064, 8.583, 7.088], [9.23, 10.131, 0.615], [5.998, 3.565, 3.871], [6.782, 6.173, 4.389], [3.108, 1.831, 8.704], [9.528, 7.908, 9.858], [1.839, 0.946, 6.19], [10.617, 1.48, 10.23], [1.256, 7.456, 8.686], [8.997, 10.252, 8.69], [1.017, 2.79, 2.745], [8.1, 5.739, 1.254], [10.104, 4.926, 2.852], [6.268, 6.269, 7.077], [0.99, 7.06, 0.624], [8.1, 3.183, 6.866]], "Si": [[1.318, 1.226, 3.01], [0.138, 0.104, 0.386], [5.603, 9.614, 9.545], [4.3, 5.669, 9.566], [8.349, 1.862, 5.928], [0.977, 4.385, 3.121], [9.061, 4.491, 1.692], [4.474, 9.212, 6.618], [8.667, 9.309, 9.956], [0.544, 7.972, 10.019], [2.381, 6.56, 1.343], [3.274, 2.823, 9.958], [5.721, 6.622, 5.587], [0.169, 3.073, 10.054], [7.016, 2.544, 3.138], [8.792, 9.821, 7.135], [0.291, 0.571, 5.682], [3.29, 1.018, 5.187], [5.633, 5.117, 3.765], [2.434, 7.189, 7.621], [5.095, 0.967, 1.074], [9.183, 4.208, 7.586], [1.099, 4.921, 6.195]], "Ti": [[6.392, 6.367, 1.067], [7.426, 6.92, 8.269]]}}, "structure_relaxed_by_dft": {"cubic_cell_side_angstrom": 10.637, "positions_angstrom": {"Al": [[2.704, 2.454, 7.176], [4.411, 8.731, 1.399]], "O": [[3.115, 7.793, 2.078], [6.001, 7.908, 1.649], [5.832, 0.423, 10.305], [7.755, 1.87, 4.429], [4.164, 10.38, 5.586], [7.118, 8.804, 9.746], [3.661, 6.317, 8.221], [10.225, 9.883, 6.347], [8.138, 8.292, 7.222], [1.715, 6.407, 6.402], [4.237, 4.054, 9.499], [4.532, 5.642, 4.925], [7.866, 0.387, 6.522], [5.311, 8.169, 5.682], [1.746, 3.413, 10.292], [5.375, 9.642, 7.931], [1.054, 0.391, 1.67], [0.906, 9.543, 10.227], [10.121, 3.449, 8.645], [1.825, 3.894, 7.17], [5.888, 6.173, 9.778], [4.469, 10.391, 1.843], [9.9, 3.894, 0.501], [9.973, 1.829, 5.982], [6.213, 1.659, 2.085], [8.079, 3.411, 2.337], [3.983, 2.094, 0.602], [0.352, 0.459, 4.072], [3.843, 2.317, 5.873], [3.462, 6.1, 0.2], [8.436, 5.468, 8.306], [2.062, 5.265, 2.252], [1.372, 4.496, 4.649], [4.465, 8.78, 10.256], [5.393, 5.314, 2.198], [2.803, 1.075, 3.668], [10.144, 4.888, 6.445], [3.074, 8.571, 7.094], [9.24, 10.153, 0.602], [5.928, 3.532, 3.943], [6.766, 6.144, 4.386], [3.104, 1.831, 8.716], [9.539, 7.911, 9.876], [1.813, 0.939, 6.181], [0.004, 1.478, 10.202], [1.269, 7.455, 8.7], [9.028, 10.233, 8.679], [1.033, 2.792, 2.732], [8.127, 5.784, 1.235], [10.145, 4.96, 2.835], [6.253, 6.254, 7.048], [1.008, 7.042, 0.633], [8.091, 3.185, 6.868]], "Si": [[1.32, 1.225, 3.009], [0.145, 0.106, 0.378], [5.608, 9.626, 9.556], [4.301, 5.665, 9.547], [8.335, 1.851, 5.941], [1.003, 4.389, 3.1], [9.054, 4.536, 1.717], [4.488, 9.199, 6.626], [8.684, 9.312, 9.959], [0.553, 7.966, 10.036], [2.406, 6.564, 1.346], [3.26, 2.822, 9.972], [5.709, 6.626, 5.555], [0.158, 3.081, 10.074], [6.987, 2.574, 3.171], [8.775, 9.806, 7.133], [0.27, 0.557, 5.671], [3.269, 1.002, 5.202], [5.605, 5.09, 3.785], [2.426, 7.184, 7.615], [5.109, 0.989, 1.073], [9.199, 4.202, 7.557], [1.116, 4.917, 6.175]], "Ti": [[6.383, 6.332, 1.065], [7.38, 6.893, 8.244]]}}, "run_times": ["a learned potential's quench at 7 K/ps in LAMMPS, 4 melts to a run, 4 runs (398 to 400 atoms): 2,956 to 3,188 s each on 4 vCPUs (AMD EPYC).", "a learned potential's quench of 6 small cells in LAMMPS (82 atoms): 174 s on 4 vCPUs (AMD EPYC).", "r²SCAN relaxation, 6 runs (80 to 82 atoms): 18 to 42 s each on 16 vCPUs (AMD EPYC, Intel Xeon).", "r²SCAN single point, 6 runs (80 to 82 atoms): 6 to 23 s each on 16 vCPUs (AMD EPYC, Intel Xeon).", "HSE06 single point, 6 runs (80 to 82 atoms): 18 to 24 s each on 16 vCPUs (AMD EPYC, Intel Xeon)."]}